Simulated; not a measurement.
{"subject": "Diffusion of N as an interstitial along the Σ5 (310)[001] symmetric tilt boundary of RhAl (CsCl type)", "series": ["Interstitials diffusing along the Σ5 (310)[001] symmetric tilt boundary of RhAl (CsCl type), in which the moving element changes", "Diffusion of N as an interstitial along grain boundaries of RhAl (CsCl type), in which the boundary changes"], "method": "Plane-wave PAW r²SCAN, at a cutoff of 510 eV, with no spin–orbit coupling, zero-point energy, tunnelling or entropy. The periodic cell has 156 sites and one defect, 8.9 Å from its images. Its size is fixed, as are the atoms at its second boundary, 12.7 Å away. The perfect crystal's cell has 128 sites, and meshes that are about as dense. A learned potential proposed the defect's forms and the hops between them, some of several atoms at once, within about 4.5 Å of the boundary. An optimiser of ours then relaxed on r²SCAN's forces the forms that might be lowest, and the forms and saddles of the lowest routes, aiming at 0.03 eV/Å, on 5 k-points and with a Gaussian smearing of 0.25 eV. Those runs had no spin. Hops in which atoms pass from site to site in a ring round the cell, or that take an antisite about half its width from the rest of the defect, were left out. Each relaxed hop was traced from end to end, in steps that move no atom by more than about 1 Å, so a short one may have no points but its ends and its top. No frequencies were calculated. Each energy is a single point on 27 k-points, with a search for lower electronic states, extrapolated from a smearing of 0.15 eV. There the program solves a few k-points and interpolates to the rest, and the search's trials take a coarser mesh. The other methods are such single points on r²SCAN's deciding structures, on 27 k-points, scaled to their own volume of RhAl: PBEsol (480 eV, lengths × 0.9977) and RPBE (480 eV, lengths × 1.0142). Lengths, charges and moments are r²SCAN's. A route is a chain of hops that carries N on without end, at least partly along the named direction, and its migration barrier is its highest point over that defect's lowest form. Each migration barrier counts from the lowest state in its own cell, so where the boundary binds the mover it can have a higher one than the crystal and still carry more.", "known_errors": "In random cases without a gap, a second search, twice as hard and on another potential, changed the easiest direction's value by 0.03 eV on average (2% of the mean value), and by over 0.1 eV in 4 of 32, and the other direction's by 0.02 eV on average (1% of the mean value), and by over 0.1 eV in 3 of 32. In tests, mostly of metals' grain boundaries, a new search in a cell of about twice the area changed the easiest direction's value by 0.15 eV on average (8% of the mean value), and by over 0.1 eV in 7 of 12, and the other direction's by 0.13 eV on average (6% of the mean value), and by over 0.1 eV in 3 of 11. One ordered boundary or interface at 0 K isn't a real one, which is more disordered and has many routes.", "lab_check": "Too few measurements could be compared to pass or fail our migration barriers in conducting compounds. The mean error of r²SCAN was 1.56 eV for 3 loosely measured activation energies of guests in films of TiN (205% of their size, with all of ours too high). Such measurements disagree widely, and a film may have open gaps between its grains.", "clean_boundary": {"method": "r²SCAN", "crystal": "CsCl type", "sigma": 5, "disorientation_deg": 36.87, "energy_J_m2": 1.503, "excess_volume_A": 0.47, "work_of_separation_J_m2": 3.5, "roomiest_hole_radius_A": 2.24, "roomiest_hole_radius_in_the_bulk_A": 1.67, "repeat_in_coincidence_cells": 1, "found_by": "A search of 1,000 trials on interatomic potentials, ranked by the learned PET-MAD, varied the grains' slide, the boundary's number of atoms and its repeat, at the crystal's composition. r²SCAN relaxed the lowest candidates, and this is the lowest of those that ended soundly, or the simplest that ties with it."}, "in_the_perfect_crystal": [{"defect": "N as an interstitial", "searched": {"PET-MAD": {"starts": 23, "forms": 2, "paths": 31}, "r²SCAN": {"forms": 2, "paths": 5, "further_tops_looked_at": 2}}, "forms": [{"form": "A", "N": {"neighbours_A": {"Al": [1.78, 1.78], "Rh": [2.2, 2.2, 2.2, 2.2]}, "next_atom_beyond_those_A": 3.31, "Voronoi_volume_A3": 8.6, "Bader_charge_e": -1.81}, "over_the_lowest_form_eV": {"r²SCAN": 0.0}}, {"form": "B", "N": {"neighbours_A": {"Rh": [1.96, 1.96], "Al": [1.99, 1.99, 1.99, 2.0]}, "next_atom_beyond_those_A": 3.32, "Voronoi_volume_A3": 7.8, "Bader_charge_e": -2.17}, "over_the_lowest_form_eV": {"r²SCAN": 0.16}}], "main_hops": [{"hop": 1, "between_forms": ["B", "A"], "atoms_that_move_A": [["N", 1.48]], "N_at_the_top": {"neighbours_A": {"Al": [1.86, 1.86, 2.33, 2.34], "Rh": [1.96, 1.96]}, "next_atom_beyond_those_A": 2.98, "Voronoi_volume_A3": 8.4, "Bader_charge_e": -1.95}, "top_over_its_two_ends_eV": {"r²SCAN": [0.07, 0.23]}, "top_over_the_lowest_form_eV": {"r²SCAN": 0.23}}], "lowest_route_in_any_direction": {"hops_in_a_repeat": 4, "repeat_A": 2.98, "highest_hop": 1, "migration_barrier_eV": {"r²SCAN": 0.23, "PBEsol": 0.12, "RPBE": 0.15}}}], "at_the_boundary": [{"defect": "N as an interstitial", "searched": {"PET-MAD": {"starts": 117, "forms": 25, "paths": 99}, "r²SCAN": {"forms": 7, "paths": 9, "further_tops_looked_at": 3}}, "forms": [{"form": "A", "N": {"height_A": 0.55, "neighbours_A": {"Al": [1.82, 1.83, 2.05], "Rh": [2.21, 2.21]}, "next_atom_beyond_those_A": 3.18, "Voronoi_volume_A3": 10.6}, "over_the_lowest_form_eV": {"r²SCAN": 0.0}}, {"form": "B", "N": {"height_A": 0.0, "neighbours_A": {"Al": [1.93, 1.93, 1.93, 1.93], "Rh": [2.2]}, "next_atom_beyond_those_A": 2.88, "Voronoi_volume_A3": 9.4}, "over_the_lowest_form_eV": {"r²SCAN": 0.18}}, {"form": "C", "N": {"height_A": 0.0, "neighbours_A": {"Al": [1.81, 1.81]}, "next_atom_beyond_those_A": 2.14, "Voronoi_volume_A3": 9.9}, "over_the_lowest_form_eV": {"r²SCAN": 0.63}}, {"form": "D", "N": {"height_A": 1.5, "neighbours_A": {"Al": [1.82, 1.82], "Rh": [2.06, 2.22, 2.28]}, "next_atom_beyond_those_A": 2.86, "Voronoi_volume_A3": 9.9}, "over_the_lowest_form_eV": {"r²SCAN": 0.95}}, {"form": "E", "N": {"height_A": 0.0, "neighbours_A": {"Al": [1.82], "Rh": [2.06, 2.06, 2.06, 2.06]}, "next_atom_beyond_those_A": 3.15, "Voronoi_volume_A3": 10.0}, "over_the_lowest_form_eV": {"r²SCAN": 1.1}}, {"form": "F", "N": {"height_A": 0.01, "neighbours_A": {"Rh": [2.03, 2.03, 2.03], "Al": [2.2, 2.22]}, "next_atom_beyond_those_A": 2.74, "Voronoi_volume_A3": 11.0}, "over_the_lowest_form_eV": {"r²SCAN": 1.77}}], "main_hops": [{"hop": 1, "between_forms": ["A", "B"], "atoms_that_move_A": [["N", 2.09]], "N_at_the_top": {"height_A": 0.0, "neighbours_A": {"Al": [2.05, 2.05, 2.16, 2.38, 2.38, 2.63], "Rh": [2.31, 2.31]}, "next_atom_beyond_those_A": 3.07, "Voronoi_volume_A3": 9.8}, "top_over_its_two_ends_eV": {"r²SCAN": [0.51, 0.33]}, "top_over_the_lowest_form_eV": {"r²SCAN": 0.51}}, {"hop": 2, "between_forms": ["D", "F"], "atoms_that_move_A": [["N", 1.71]], "N_at_the_top": {"height_A": 0.01, "neighbours_A": {"Rh": [2.03, 2.03, 2.03], "Al": [2.2, 2.22]}, "next_atom_beyond_those_A": 2.74, "Voronoi_volume_A3": 11.0}, "top": "Its higher end, as no barrier was found between the two.", "top_over_its_two_ends_eV": {"r²SCAN": [0.83, 0.0]}, "top_over_the_lowest_form_eV": {"r²SCAN": 1.77}}, {"hop": 3, "between_forms": ["B", "D"], "atoms_that_move_A": [["N", 3.01]], "N_at_the_top": {"height_A": 1.33, "neighbours_A": {"Al": [1.89, 1.89, 2.25, 2.27], "Rh": [2.05, 2.05]}, "next_atom_beyond_those_A": 3.14, "Voronoi_volume_A3": 9.0}, "top_over_its_two_ends_eV": {"r²SCAN": [1.65, 0.89]}, "top_over_the_lowest_form_eV": {"r²SCAN": 1.83}}, {"hop": 4, "between_forms": ["C", "E"], "atoms_that_move_A": [["N", 1.9]], "N_at_the_top": {"height_A": 0.0, "neighbours_A": {"Al": [1.79], "Rh": [1.9, 1.9]}, "next_atom_beyond_those_A": 2.43, "Voronoi_volume_A3": 10.5}, "top_over_its_two_ends_eV": {"r²SCAN": [1.36, 0.89]}, "top_over_the_lowest_form_eV": {"r²SCAN": 1.99}}, {"hop": 5, "between_forms": ["E", "F"], "atoms_that_move_A": [["N", 2.19]], "N_at_the_top": {"height_A": 0.28, "neighbours_A": {"Al": [1.99, 2.36], "Rh": [2.05, 2.06, 2.14, 2.14]}, "next_atom_beyond_those_A": 2.86, "Voronoi_volume_A3": 9.8}, "top_over_its_two_ends_eV": {"r²SCAN": [1.35, 0.67]}, "top_over_the_lowest_form_eV": {"r²SCAN": 2.45}}], "lowest_route_along_[001]": {"hops_in_a_repeat": 2, "repeat_A": {"[001]": 2.98, "[1-30]": 0.0}, "highest_hop": 1, "migration_barrier_eV": {"r²SCAN": 0.51, "PBEsol": 0.32, "RPBE": 0.45}}, "lowest_route_along_[1-30]": {"hops_in_a_repeat": 6, "repeat_A": {"[001]": 0.0, "[1-30]": 9.42}, "highest_hop": 5, "migration_barrier_eV": {"r²SCAN": 2.45, "PBEsol": 2.13, "RPBE": 2.2}}}], "result": {"in the perfect crystal": {"migration_barrier_eV": {"r²SCAN": 0.23, "PBEsol": 0.12, "RPBE": 0.15}}, "along [001]": {"migration_barrier_eV": {"r²SCAN": 0.51, "PBEsol": 0.32, "RPBE": 0.45}}, "along [1-30]": {"migration_barrier_eV": {"r²SCAN": 2.45, "PBEsol": 2.13, "RPBE": 2.2}}, "segregation_energy_eV_negative_if_bound": {"r²SCAN": -2.76, "PBEsol": -2.61, "RPBE": -2.44}, "easiest_top_over_the_lowest_state_in_the_perfect_crystal_eV": {"r²SCAN": -2.24, "PBEsol": -2.29, "RPBE": -1.99}, "easiest_direction_less_the_perfect_crystal_eV": {"r²SCAN": 0.28, "PBEsol": 0.2, "RPBE": 0.3}, "agreement": "The methods agree on the sign. In r²SCAN, PBEsol and RPBE the migration barrier is higher along the boundary. They span 0.10 eV, or 33% of the largest.", "with_the_segregation_energy_counted": {"about": "That difference plus the segregation energy is the change in the activation energy of the flux that this defect carries, while it's dilute and in equilibrium with the perfect crystal. A strongly bound one soon fills its sites, and then gains less. Another defect may carry more.", "easiest_direction_less_the_perfect_crystal_eV": {"r²SCAN": -2.47, "PBEsol": -2.41, "RPBE": -2.14}, "agreement": "The methods agree on the sign. In r²SCAN, PBEsol and RPBE that flux has a lower activation energy along the boundary. They span 0.33 eV, or 13% of the largest."}, "log10_rates": {"about": "The common logarithm of (kT/h) exp(−E/kT), per second, with that migration barrier as E. The prefactor is assumed, and entropies and correlation are left out, so it may be off by a few powers of ten. It's for a defect that is already there.", "at_100_C": {"easiest direction": {"r²SCAN": 6.0, "PBEsol": 8.6, "RPBE": 6.8, "spread": 2.6}, "perfect crystal": {"r²SCAN": 9.8, "PBEsol": 11.3, "RPBE": 10.9, "spread": 1.5}}, "at_400_C": {"easiest direction": {"r²SCAN": 9.3, "PBEsol": 10.8, "RPBE": 9.8, "spread": 1.5}, "perfect crystal": {"r²SCAN": 11.4, "PBEsol": 12.2, "RPBE": 12.0, "spread": 0.8}}}}, "structures": {"of": "N as an interstitial, at the boundary, relaxed in r²SCAN", "cell_A": [[8.9356, 0.0, 0.0], [0.0, 9.419, 0.0], [0.0, 0.0, 25.4271]], "boundary_at_z_A": 12.71, "symbols": "Al Rh Rh Al Al Al Al Rh Al Rh Rh Al Al Al Al Rh Al Rh Rh Al Al Al Al Rh Rh Rh Al Al Rh Al Rh Rh Al Al Rh Rh Al Rh Al Al Rh Rh Al Al Rh Al Rh Rh Al Al Rh Rh Al Al Rh Al Rh Rh Al Al Rh Rh Al Rh Al Al Rh Rh Rh Rh Al Al Rh Al Rh Rh Al Al Rh Rh Al Rh Al Al Rh Rh Al Al Rh Al Rh Rh Al Al Rh Rh Al Al Rh Al Rh Rh Al Al Rh Rh Al Rh Al Al Rh Rh Rh Rh Al Al Rh Al Rh Rh Al Al Rh Rh Al Rh Al Al Rh Rh Al Al Rh Al Rh Rh Al Al Rh Rh Al Al Rh Al Rh Rh Al Al Rh Rh Al Rh Al Al Rh Rh N", "lowest_form_A": [[1.49, 8.92, 0.0], [0.0, 4.36, 0.0], [0.0, 1.32, 1.29], [1.49, 6.07, 1.3], [1.49, 3.24, 1.94], [1.49, 3.24, 23.49], [1.49, 6.07, 24.12], [0.0, 1.32, 24.13], [4.47, 8.92, 0.0], [2.98, 4.36, 0.0], [2.98, 1.32, 1.29], [4.47, 6.07, 1.3], [4.47, 3.24, 1.94], [4.47, 3.24, 23.49], [4.47, 6.07, 24.12], [2.98, 1.32, 24.13], [7.45, 8.92, 0.0], [5.96, 4.36, 0.0], [5.96, 1.32, 1.29], [7.45, 6.07, 1.3], [7.45, 3.24, 1.94], [7.45, 3.24, 23.49], [7.45, 6.07, 24.12], [5.96, 1.32, 24.13], [0.0, 7.97, 2.08], [-0.0, 5.12, 3.06], [1.49, 0.46, 3.06], [1.49, 7.08, 3.97], [-0.0, 2.37, 4.02], [1.49, 4.23, 4.94], [-0.0, 8.96, 4.96], [-0.0, 6.14, 5.85], [1.49, 1.45, 5.88], [1.49, 8.04, 6.84], [-0.0, 3.34, 6.84], [-0.01, 0.53, 7.77], [1.49, 5.26, 7.74], [-0.01, 7.11, 8.69], [1.49, 2.43, 8.71], [1.49, 8.98, 9.65], [-0.01, 4.37, 9.62], [0.02, 1.5, 10.58], [1.49, 6.25, 10.77], [1.49, 3.6, 11.37], [-0.01, 8.13, 11.42], [1.49, 0.29, 12.89], [-0.02, 5.12, 12.74], [-0.02, 8.03, 14.03], [1.49, 3.13, 13.85], [1.49, 6.11, 14.66], [-0.05, 1.38, 14.88], [0.02, 4.24, 15.74], [1.49, 8.91, 15.79], [1.49, 2.31, 16.68], [0.0, 7.01, 16.75], [1.49, 5.16, 17.65], [0.0, 0.43, 17.7], [0.0, 3.26, 18.58], [1.49, 7.96, 18.6], [1.49, 1.38, 19.56], [0.0, 6.08, 19.57], [0.0, 8.91, 20.49], [1.49, 4.18, 20.48], [0.0, 2.33, 21.41], [1.49, 7.04, 21.46], [1.49, 0.43, 22.38], [0.0, 5.09, 22.37], [0.0, 7.95, 23.35], [2.98, 7.97, 2.08], [2.98, 5.12, 3.06], [4.47, 0.46, 3.06], [4.47, 7.08, 3.96], [2.98, 2.37, 4.02], [4.47, 4.23, 4.94], [2.98, 8.96, 4.96], [2.98, 6.15, 5.85], [4.47, 1.45, 5.87], [4.47, 8.03, 6.84], [2.98, 3.34, 6.84], [2.98, 0.53, 7.77], [4.48, 5.25, 7.75], [2.98, 7.11, 8.69], [4.47, 2.4, 8.74], [4.47, 9.02, 9.66], [2.99, 4.37, 9.62], [2.96, 1.5, 10.58], [4.47, 6.21, 10.79], [4.46, 3.4, 11.4], [2.99, 8.13, 11.42], [4.48, 0.47, 12.75], [3.0, 5.12, 12.74], [3.0, 8.03, 14.03], [4.46, 3.29, 14.0], [4.47, 6.12, 14.69], [3.03, 1.38, 14.88], [2.96, 4.24, 15.74], [4.49, 8.91, 15.8], [4.48, 2.32, 16.7], [2.98, 7.01, 16.75], [4.46, 5.16, 17.65], [2.98, 0.43, 17.7], [2.98, 3.26, 18.58], [4.47, 7.96, 18.6], [4.47, 1.38, 19.56], [2.98, 6.08, 19.57], [2.98, 8.9, 20.49], [4.47, 4.18, 20.48], [2.98, 2.33, 21.41], [4.47, 7.04, 21.46], [4.47, 0.43, 22.38], [2.98, 5.09, 22.37], [2.98, 7.95, 23.35], [5.96, 7.97, 2.07], [5.96, 5.12, 3.06], [7.45, 0.46, 3.06], [7.45, 7.08, 3.96], [5.96, 2.37, 4.02], [7.44, 4.23, 4.94], [5.96, 8.96, 4.95], [5.96, 6.15, 5.85], [7.44, 1.45, 5.87], [7.44, 8.03, 6.84], [5.96, 3.34, 6.85], [5.96, 0.52, 7.75], [7.44, 5.25, 7.75], [5.96, 7.11, 8.7], [7.44, 2.4, 8.74], [7.44, 9.02, 9.66], [5.96, 4.35, 9.65], [5.96, 1.5, 10.66], [7.44, 6.21, 10.79], [7.45, 3.4, 11.4], [5.96, 8.13, 11.42], [7.44, 0.47, 12.75], [5.96, 5.06, 12.74], [5.96, 8.03, 14.01], [7.46, 3.29, 14.0], [7.44, 6.12, 14.69], [5.96, 1.4, 14.8], [5.96, 4.25, 15.77], [7.43, 8.91, 15.8], [7.44, 2.32, 16.7], [5.96, 7.01, 16.75], [7.46, 5.16, 17.65], [5.96, 0.44, 17.68], [5.96, 3.27, 18.58], [7.45, 7.96, 18.6], [7.45, 1.39, 19.56], [5.96, 6.08, 19.57], [5.96, 8.91, 20.48], [7.45, 4.18, 20.48], [5.96, 2.33, 21.41], [7.45, 7.04, 21.46], [7.45, 0.43, 22.38], [5.96, 5.09, 22.37], [5.96, 7.95, 23.35], [1.49, 1.97, 12.16]], "top_of_the_easiest_route_A": [[1.49, 8.92, 0.0], [0.0, 4.36, 0.0], [0.0, 1.32, 1.29], [1.49, 6.07, 1.3], [1.49, 3.24, 1.94], [1.49, 3.24, 23.49], [1.49, 6.07, 24.12], [0.0, 1.32, 24.13], [4.47, 8.92, 0.0], [2.98, 4.36, 0.0], [2.98, 1.32, 1.29], [4.47, 6.07, 1.3], [4.47, 3.24, 1.94], [4.47, 3.24, 23.49], [4.47, 6.07, 24.12], [2.98, 1.32, 24.13], [7.45, 8.92, 0.0], [5.96, 4.36, 0.0], [5.96, 1.32, 1.29], [7.45, 6.07, 1.3], [7.45, 3.24, 1.94], [7.45, 3.24, 23.49], [7.45, 6.07, 24.12], [5.96, 1.32, 24.13], [-0.0, 7.96, 2.08], [-0.0, 5.1, 3.06], [1.49, 0.45, 3.06], [1.49, 7.06, 3.97], [-0.0, 2.35, 4.02], [1.49, 4.2, 4.95], [-0.0, 8.94, 4.97], [-0.0, 6.11, 5.86], [1.49, 1.42, 5.88], [1.49, 8.0, 6.84], [-0.0, 3.3, 6.85], [-0.0, 0.48, 7.78], [1.49, 5.21, 7.76], [-0.0, 7.06, 8.68], [1.5, 2.36, 8.74], [1.5, 8.95, 9.65], [0.0, 4.3, 9.64], [0.02, 1.43, 10.58], [1.48, 6.18, 10.76], [1.46, 3.36, 11.45], [-0.01, 8.1, 11.41], [1.46, 0.49, 12.71], [-0.01, 5.35, 12.71], [-0.0, 8.1, 14.02], [1.46, 3.36, 13.98], [1.49, 6.18, 14.67], [0.02, 1.43, 14.85], [0.01, 4.3, 15.79], [1.5, 8.95, 15.78], [1.5, 2.36, 16.69], [0.0, 7.06, 16.74], [1.49, 5.21, 17.67], [-0.0, 0.49, 17.65], [0.0, 3.3, 18.58], [1.49, 8.0, 18.59], [1.49, 1.42, 19.55], [0.0, 6.11, 19.57], [0.0, 8.94, 20.46], [1.49, 4.2, 20.48], [0.0, 2.35, 21.41], [1.49, 7.06, 21.46], [1.49, 0.45, 22.37], [0.0, 5.11, 22.37], [0.0, 7.96, 23.34], [2.98, 7.96, 2.08], [2.98, 5.1, 3.06], [4.47, 0.45, 3.06], [4.47, 7.06, 3.97], [2.98, 2.35, 4.02], [4.47, 4.2, 4.95], [2.98, 8.93, 4.95], [2.98, 6.11, 5.86], [4.47, 1.41, 5.87], [4.47, 8.0, 6.84], [2.98, 3.3, 6.86], [2.98, 0.48, 7.76], [4.47, 5.2, 7.77], [2.98, 7.06, 8.69], [4.47, 2.35, 8.75], [4.47, 8.97, 9.66], [2.97, 4.3, 9.66], [2.98, 1.44, 10.63], [4.46, 6.16, 10.77], [4.46, 3.34, 11.41], [2.98, 8.08, 11.43], [4.44, 0.51, 12.71], [2.97, 5.07, 12.72], [2.98, 8.08, 14.0], [4.46, 3.34, 14.02], [4.46, 6.16, 14.66], [2.98, 1.44, 14.8], [2.97, 4.3, 15.76], [4.47, 8.97, 15.77], [4.47, 2.35, 16.68], [2.98, 7.06, 16.74], [4.47, 5.2, 17.66], [2.98, 0.48, 17.67], [2.98, 3.3, 18.57], [4.47, 8.0, 18.59], [4.47, 1.42, 19.55], [2.98, 6.11, 19.57], [2.98, 8.93, 20.47], [4.47, 4.2, 20.48], [2.98, 2.35, 21.4], [4.47, 7.06, 21.46], [4.47, 0.45, 22.37], [2.98, 5.1, 22.37], [2.98, 7.96, 23.35], [5.96, 7.96, 2.08], [5.96, 5.1, 3.06], [7.45, 0.45, 3.06], [7.45, 7.06, 3.97], [5.96, 2.35, 4.02], [7.45, 4.2, 4.95], [5.96, 8.93, 4.96], [5.96, 6.11, 5.86], [7.44, 1.42, 5.88], [7.44, 8.0, 6.84], [5.96, 3.3, 6.86], [5.95, 0.48, 7.76], [7.44, 5.2, 7.76], [5.95, 7.06, 8.69], [7.44, 2.36, 8.75], [7.43, 8.96, 9.66], [5.96, 4.3, 9.67], [5.98, 1.45, 10.67], [7.44, 6.17, 10.75], [7.5, 3.36, 11.43], [5.93, 8.07, 11.42], [7.38, 0.39, 12.71], [5.97, 5.03, 12.72], [5.94, 8.07, 14.01], [7.5, 3.36, 14.0], [7.44, 6.17, 14.68], [5.98, 1.45, 14.76], [5.96, 4.3, 15.76], [7.44, 8.96, 15.77], [7.44, 2.36, 16.68], [5.96, 7.06, 16.74], [7.44, 5.21, 17.67], [5.96, 0.48, 17.67], [5.96, 3.3, 18.57], [7.45, 8.0, 18.59], [7.45, 1.42, 19.55], [5.96, 6.11, 19.57], [5.96, 8.93, 20.47], [7.45, 4.2, 20.48], [5.96, 2.35, 21.4], [7.45, 7.06, 21.46], [7.45, 0.45, 22.37], [5.96, 5.1, 22.37], [5.96, 7.96, 23.35], [0.27, 2.29, 12.71]]}, "run_times": ["search for forms and paths on the learned potential PET-MAD (157 atoms): 1,174 s on 16 vCPUs (Intel Xeon).", "r²SCAN relaxations of forms, paths and saddles in the DFT code, 30 runs (129 to 157 atoms): 108 to 4,512 s each on 8 vCPUs (AMD EPYC, Intel Xeon).", "search for forms and paths on the learned potential PET-MAD, 14 runs (129 to 157 atoms): 3 to 684 s each on 8 vCPUs (AMD EPYC, Intel Xeon).", "r²SCAN single point, with a search for lower electronic states, in the DFT code, 13 runs (129 to 157 atoms): 33 to 72 s each on one H100.", "PBEsol stresses of the perfect crystal, for its lattice, in the DFT code (2 atoms): 10 s on 16 vCPUs (AMD EPYC).", "PBEsol single point, with a search for lower electronic states, in the DFT code, 7 runs (128 to 157 atoms): 21 to 35 s each on one H100.", "RPBE stresses of the perfect crystal, for its lattice, in the DFT code (2 atoms): 8 s on 16 vCPUs (AMD EPYC).", "RPBE single point, with a search for lower electronic states, in the DFT code, 7 runs (128 to 157 atoms): 22 to 29 s each on one H100.", "r²SCAN single point, with a search for lower electronic states, in the DFT code, 2 runs (128 to 156 atoms): 904 to 1,378 s each on 16 vCPUs (Intel Xeon)."]}